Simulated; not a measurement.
{"formula": "Ti8CuAg3", "space_group": "P4/mmm", "property": "orbital make-up of the electronic states", "method": {"name": "r²SCAN, with Löwdin's projections of the states", "program": "our DFT code", "known_error": "In our tests on 61 crystals, our DFT code and VASP agreed within 0.05 eV on a centre and 1 point on a share nine times in ten, but another choice of orbitals often changes a share by 10 to 60% of itself, and typically moves a centre by 0.1 eV, or by 0.3 for an early metal's d and 0.7 for a metal's p."}, "notes": ["Our DFT code projects the states on free atoms' orbitals, made orthogonal by Löwdin's method, and our own script averages over energy, so counts and shares are approximate.", "A shell's centre is the mean energy of the middle 80% of its filled states, over all its element's atoms, and its marks are the means around their 10% and 90% points. Its count includes its share of the bonds, so a formally empty shell has one too.", "Energies are from the Fermi level, and states are counted down to −12 eV, or −17 for Ti 3d. A shell may have gaps between its marks, so its centre is a mean and needn't be a level. Weight in a distant band can pull a mark far out, and the centre too.", "Densities of states are of both spins, and are converged to about 5%, except beside narrow peaks and in dips. Those at the Fermi level are averaged over about 0.1 eV, so beside a steep edge they take in its tail.", "The rest of the states lies in shells that aren't named, such as most elements' outer s, or in no orbital, as between the atoms. Most metals' empty p shells aren't projected on, so their neighbours' counts and shares take in part of that weight."], "values": {"filled_shells": {"Ti 3d": {"electrons_per_atom": 2.9, "centre_eV": -1.39, "lower_mark_eV": -3.5, "upper_mark_eV": -0.5}, "Cu 3d": {"electrons_per_atom": 9.7, "centre_eV": -3.56, "lower_mark_eV": -4.1, "upper_mark_eV": -2.5}, "Ag 4d": {"electrons_per_atom": 9.7, "centre_eV": -5.42, "lower_mark_eV": -6.1, "upper_mark_eV": -4.3}}, "states_at_the_fermi_level_per_eV_per_atom": 0.55, "mean_states_per_eV_per_atom_in_ranges_from_the_fermi_level": {"−1.5 to 0 eV": 1.04, "−0.3 to 0 eV": 0.5, "0 to 0.3 eV": 0.7, "0 to 1.5 eV": 1.43}, "shares_at_the_fermi_level_percent": {"Ti 3d": 71, "Ag 4d": 2, "Cu 3d": 1, "the rest": 26}, "states_at_the_fermi_level_per_eV_per_atom_of_its_element": {"Ti 3d": 0.58, "Cu 3d": 0.072, "Ag 4d": 0.039}}, "structure": {"cell": {"a": 2.934, "c": 23.151}, "sites": [["Ti", "2g", 0, 0, 0.1547], ["Ti", "2g", 0, 0, 0.3311], ["Ti", "2h", 0.5, 0.5, 0.0737], ["Ti", "2h", 0.5, 0.5, 0.4116], ["Cu", "1a", 0, 0, 0], ["Ag", "1b", 0, 0, 0.5], ["Ag", "2h", 0.5, 0.5, 0.2429]], "relaxed_in": "r²SCAN", "starting_structure": "a guess, made by putting other elements into another crystal's structure, and relaxing or resizing it with learned potentials"}, "ground_state": {"method": "r²SCAN", "program": "our DFT code", "energy_above_hull_meV_per_atom": 0, "magnetic_order": "none"}, "notes_on_the_results": {"notes": ["Within 1.5 eV of the Fermi level the density of states, per eV and atom and averaged over about 0.1 eV, is highest (2.26) at +1.15 eV. Within 1.5 eV of the Fermi level it is lowest (0.46) at −0.25 eV."]}, "run_times": {"this_property": ["Our DFT code, r²SCAN single point with density of states (12 atoms, 432 k-points, 1,452-point k-mesh for the density of states): 27 s on 16 vCPUs (AMD EPYC)."]}}